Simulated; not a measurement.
{"material": "P-6m2 MoP(10-11) on R-3c IrF₃(0001)", "family": "metals on semiconductors and insulators", "design": {"substrate": "IrF3", "film": "MoP", "fit": 1}, "method": "One abrupt interface between two stoichiometric slabs in vacuum, at 0 K, with the film strained to the substrate. Indices are on the axes of each space group's standard setting. Each crystal was relaxed beforehand in r²SCAN+rVV10 in VASP. The learned potential PET-MAD ranked its faces and endings, and with D3 chose the arrangement, and but for magnetic metals and some other magnets set the film's thinning and inner displacements and each slab's far face, which DFT holds as they are. r²SCAN+rVV10 in our DFT code (PAW, 480 eV, dipole correction) relaxed up to 6 Å on each side of the interface, and the same atoms of each slab alone, for up to three pairs of endings. The values are those of the pair with the highest work of separation less the cost of its two cuts, which is the potential's less what the bare slabs gain in DFT. Band edges are those of the unstrained bulk crystals in HSE06, plus any spin–orbit shift from r²SCAN in VASP, lined up by the atoms' potentials in each slab's middle, and followed to the interface along any field there.", "check_against_measurements": {"summary": "The barriers were compared with published measurements on 249 pairs, whatever face was measured and with a pair's two barriers related by its measured gap, and were 0.45 eV off for electrons and 0.53 for holes (root mean square), with the largest misses on wide gaps. Their differences between two substrates under one metal beat predicting none, though for electrons only narrowly without the gaps of over 5 eV, but those between two metals on one substrate didn't: they were 0.44 eV off against 0.38, though 70% of those measured at 0.2 eV or more had the right sign. The works were compared with those of 62 pairs, mostly from liquid drops on ceramics or glass and then raised by 28% (the median by which the solid metals' calculated surface energies exceed their liquids' measured surface tensions), and were 0.76 J/m² too high on average, most of all on nitrides, SiC and diamond, and their differences were worse than predicting none (1.04 against 0.54 J/m²). The dipole is unchecked. Where two metals' barriers were calculated to differ by 0.65 eV or more, the measured difference was typically a third of that, so a ranking of metals is the calculation's, and may not hold in real contacts. The 25 electron barriers that were calculated at 0.6 eV or less, with 1.5 eV or more for holes, were 0.5 eV too low on average. About a fifth of the library was added after this comparison: most of its magnets, ordered alloys and semimetals, every crystal of over 24 atoms, and those with Pr, Nd or a noble gas. Eleven electron barriers with those metals, seven of them Cr's, were then 0.77 eV off, or 0.43 without Cr on BN, which was 2.2 eV too low. Three more were stopped unfinished.", "properties": {"electron barrier": {"bar": "missed, with an error in a change of substrate of 0.63 eV, against a bar of 0.40 and 1.31 for predicting no change", "least_change_taken_as_resolved": "0.65 eV"}, "hole barrier": {"bar": "missed, with an error in a change of substrate of 0.80 eV, against a bar of 0.40 and 1.71 for predicting no change", "least_change_taken_as_resolved": "0.8 eV"}}, "failed": {"a barrier's change between two metals on one substrate": "an error of 0.44 eV, against a bar of 0.40 and 0.38 for predicting no change", "work of separation": "an error in a change of 1.04 J/m², against a bar of 0.45 and 0.54 for predicting no change"}}, "known_limit": "Against measurements of liquid metals on crystals with a gap, this method's works of separation did worse than predicting no change. They are those of ideal, clean faces, and can be many times the measured ones, above all on diamond, SiC and nitrides. Our DFT code often warns that a k-mesh, which is shifted off Γ, lacks the crystal's symmetry. For 107 bulk crystals with that warning, the HSE06 gaps were within 0.1 eV of VASP's. Its effect on the slabs is untested.", "warnings": ["Nothing tests how far the two crystals would react in time, or whether this interface could be grown. Other faces, endings or oxygen contents can give very different values."], "caution": "Some of these results are doubtful; see the notes after them.", "substrate": {"formula": "IrF3", "space_group": "R-3c", "lattice_lengths_A": [4.888, 4.888, 13.604], "face": "(0001)", "cells_in_the_ending": 2, "outer_planes_before_relaxing": "F, Ir at 1.1 Å, F₅ at 2.3 Å", "on_the_relaxed_bare_face": "each element's outermost atom lies at a depth of 0.0 Å for F and 0.2 Å for Ir", "hse06_gap_eV": 3.23, "r2scan_rvv10_gap_without_spin_orbit_coupling_eV": 1.74, "spin_orbit_coupling_included": true, "bare_ionisation_energy_eV": 7.85, "bare_electron_affinity_eV": 4.62}, "film": {"formula": "MoP", "space_group": "P-6m2", "lattice_lengths_A": [3.229, 3.229, 3.18], "face": "(10-11)", "cells_in_the_ending": 1, "outer_planes_before_relaxing": "Mo, P at 0.4 Å, Mo at 2.1 Å, P at 2.5 Å", "on_the_relaxed_bare_face": "each element's outermost atom lies at a depth of 0.0 Å for Mo and 0.0 Å for P", "note": "The lattice lengths are the unstrained crystal's, and the bare levels the strained film's.", "bare_work_function_eV": 4.3}, "fit": "6 cells of MoP(10-11) on 4 of IrF₃(0001), with [10-1-2] along [10-10], in 82.8 Å² and 200 atoms; the film is strained by +0.9% and +0.0% in the plane and −0.1% along its normal", "values": {"electron_barrier_eV": 2.01, "hole_barrier_eV": 1.22, "work_of_separation_J_per_m2": 3.15, "shortest_distance_across_A": 2.12, "interface_dipole_eV": -2.33}, "standard_errors": {"work_of_separation_J_per_m2": 0.05, "interface_dipole_eV": 0.05}, "definitions": {"electron_barrier_eV": "The substrate's conduction edge less the Fermi level.", "hole_barrier_eV": "The Fermi level less the substrate's valence edge.", "work_of_separation_J_per_m2": "The energy to part the interface into two relaxed slabs, with the film still strained.", "shortest_distance_across_A": "The shortest distance between an atom of the substrate and one of the film.", "interface_dipole_eV": "How far joining raises the film's levels against the substrate's, from where a common vacuum level puts them.", "standard_errors": "Rough allowances for tied endings, a field in a slab, charge in r²SCAN's bands or a semimetal's gap on the k-mesh. They aren't statistical, and leave out the method's own error."}, "search": ["the learned potential PET-MAD, with D3's dispersion, relaxed 32 placings of 2 pairs of endings, and has a work of separation of 3.03 J/m² for this one", "IrF₃(0001) is made neutral by a partly filled outer plane, and ends, before relaxing and in 2 cells of its face, in F, Ir at 1.1 Å, F₅ at 2.3 Å", "MoP ends, before relaxing and in one cell of its face, in Mo, P at 0.4 Å, Mo at 2.1 Å, P at 2.5 Å"], "other_endings": ["in the same DFT with IrF₃ ending in Ir, F₆ at 1.1 Å, Ir₂ at 2.3 Å, which ranks 0.09 J/m² behind: electron barrier 2.01 eV, hole barrier 1.22 eV, dipole −2.23 eV and work of separation 3.05 J/m², with a bare ionisation energy of 7.74 eV for IrF₃ and Mo–F nearest across (its joined cell's furthest atom, of Ir, moved 1.03 Å; less sure, for states deep in a bare slab's gap, a rearranged bare slab and the start of a reaction or of mixing)", "another pair of endings ties with the first, in this ranking or in the potential's alone, so its values could have come first"], "bonding": "shortest distance across 2.12 Å (Mo–F, the film's atom first); contacts within 1.17 times their covalent radii and 0.7 Å of both atoms' shortest: Mo–F 10.9 per nm² at 2.12–2.39 Å, P–Ir 4.8 per nm² at 2.25–2.40 Å, Mo–Ir 7.2 per nm² at 2.64–2.79 Å", "structure": {"cell_A": [[0.0, 8.467, 0.0], [-9.776, 0.0, 0.0], [0.0, 0.0, 43.2]], "symbols": "F Ir F F F F F Ir Ir F F F F F F Ir Ir F F F F F F Ir Ir F F F F F F Ir Ir F F F F F F Ir Ir F F F F F F Ir Ir F F F F F F Ir Ir F F F F F Ir F F Ir F F F F F Ir Ir F F F F F F Ir Ir F F F F F F Ir Ir F F F F F F Ir Ir F F F F F F Ir Ir F F F F F F Ir Ir F F F F F F Ir Ir F F F F F Ir F P Mo P Mo P Mo P Mo P Mo P Mo P Mo P Mo P Mo P Mo P Mo P Mo P Mo P Mo P Mo P Mo P Mo P Mo P Mo P Mo P Mo P Mo P Mo P Mo P Mo P Mo P Mo P Mo P Mo P Mo P Mo P Mo P Mo P Mo P Mo P Mo", "substrate_atoms": 128, "positions_from_the_learned_potential_A": [[-3.9, 0.24, 6.8], [-9.65, 2.09, 7.05], [-0.72, 3.9, 7.25], [-1.53, 0.98, 7.17], [-3.05, 3.01, 6.93], [-3.1, 5.57, 7.25], [-1.0, 6.98, 7.43], [-2.37, 4.22, 8.35], [-0.25, 8.42, 8.36], [-1.68, 8.32, 9.72], [-1.6, 2.74, 9.55], [-4.15, 1.34, 9.66], [-4.05, 4.27, 9.48], [-4.11, 7.12, 9.49], [-1.68, 5.6, 9.63], [-2.46, 1.39, 10.75], [-9.77, 5.65, 10.7], [-3.23, 2.87, 11.88], [-3.31, 0.0, 11.88], [-0.79, 1.37, 11.88], [-0.79, 7.1, 11.88], [-0.87, 4.23, 11.88], [-3.23, 5.6, 11.88], [-0.0, 2.82, 13.01], [-2.44, 7.06, 13.01], [-4.1, 7.01, 14.15], [-4.02, 1.41, 14.15], [-1.65, 0.04, 14.15], [-1.65, 2.78, 14.15], [-1.58, 5.64, 14.15], [-4.1, 4.28, 14.15], [-0.0, 0.0, 15.28], [-2.44, 4.23, 15.28], [-0.79, 1.45, 16.42], [-0.87, 7.06, 16.42], [-3.23, 8.42, 16.42], [-3.23, 5.69, 16.42], [-3.31, 2.82, 16.42], [-0.79, 4.19, 16.42], [-2.44, 1.41, 17.55], [-0.0, 5.64, 17.55], [-1.65, 5.62, 18.72], [-1.63, 8.38, 18.63], [-4.08, 7.08, 18.7], [-4.11, 1.36, 18.67], [-4.07, 4.24, 18.73], [-1.65, 2.86, 18.68], [-2.46, 7.06, 19.9], [-9.77, 2.88, 19.8], [-3.23, 0.08, 21.02], [-3.31, 5.8, 21.24], [-0.88, 6.97, 21.14], [-0.84, 4.32, 20.96], [-0.82, 1.28, 20.67], [-3.21, 2.87, 20.88], [-4.77, 8.45, 22.3], [-2.45, 4.22, 22.15], [-3.77, 7.3, 23.61], [-1.57, 5.17, 23.66], [-1.65, 0.22, 23.18], [-1.49, 2.65, 22.78], [-4.08, 1.22, 23.69], [-1.47, 1.8, 24.62], [-4.01, 4.19, 23.48], [-8.79, 0.24, 6.8], [-4.76, 2.09, 7.05], [-5.61, 3.9, 7.25], [-6.42, 0.98, 7.17], [-7.94, 3.01, 6.93], [-7.98, 5.57, 7.25], [-5.88, 6.98, 7.43], [-7.26, 4.22, 8.35], [-5.13, 8.42, 8.36], [-6.56, 8.32, 9.72], [-6.49, 2.74, 9.55], [-9.04, 1.34, 9.66], [-8.94, 4.27, 9.48], [-9.0, 7.12, 9.49], [-6.57, 5.6, 9.63], [-7.35, 1.39, 10.75], [-4.88, 5.65, 10.7], [-8.12, 2.87, 11.88], [-8.2, 0.0, 11.88], [-5.68, 1.37, 11.88], [-5.68, 7.1, 11.88], [-5.75, 4.23, 11.88], [-8.12, 5.6, 11.88], [-4.89, 2.82, 13.01], [-7.33, 7.06, 13.01], [-8.99, 7.01, 14.15], [-8.91, 1.41, 14.15], [-6.54, 0.04, 14.15], [-6.54, 2.78, 14.15], [-6.47, 5.64, 14.15], [-8.99, 4.28, 14.15], [-4.89, 0.0, 15.28], [-7.33, 4.23, 15.28], [-5.68, 1.45, 16.42], [-5.75, 7.06, 16.42], [-8.12, 8.42, 16.42], [-8.12, 5.69, 16.42], [-8.2, 2.82, 16.42], [-5.68, 4.19, 16.42], [-7.33, 1.41, 17.55], [-4.89, 5.64, 17.55], [-6.49, 5.6, 18.76], [-6.49, 8.43, 18.66], [-8.95, 7.04, 18.77], [-8.97, 1.42, 18.69], [-8.9, 4.34, 18.76], [-6.55, 2.83, 18.71], [-7.27, 7.06, 19.92], [-4.9, 2.78, 19.85], [-8.07, 0.04, 21.03], [-8.02, 5.82, 21.32], [-5.6, 7.07, 21.06], [-5.63, 4.21, 21.06], [-5.66, 1.3, 21.02], [-8.04, 3.05, 20.84], [-0.03, 0.08, 22.05], [-7.23, 4.21, 22.26], [-9.2, 7.58, 23.69], [-6.39, 5.01, 23.99], [-6.28, 8.25, 23.6], [-6.54, 2.57, 23.12], [-8.92, 1.67, 22.82], [-7.92, 1.83, 24.61], [-8.75, 4.44, 23.57], [-4.73, 3.08, 36.4], [-4.73, 0.63, 35.89], [-3.11, 1.27, 34.27], [-4.73, 3.1, 33.91], [-3.11, 3.71, 32.18], [-3.1, 1.28, 31.82], [-4.73, 1.88, 30.08], [-3.11, 3.69, 29.73], [-3.12, 0.04, 27.96], [-4.73, 1.85, 27.62], [-3.11, 2.63, 25.91], [-1.5, 4.42, 25.67], [-6.36, 7.31, 36.4], [-6.36, 4.86, 35.89], [-4.74, 5.51, 34.27], [-6.36, 7.34, 33.91], [-4.74, 7.94, 32.18], [-4.73, 5.51, 31.82], [-6.36, 6.11, 30.11], [-4.72, 7.93, 29.75], [-4.73, 4.28, 27.98], [-6.36, 6.07, 27.68], [-4.79, 6.64, 25.9], [-3.36, 0.05, 25.55], [-7.99, 3.08, 36.4], [-7.99, 0.63, 35.89], [-6.36, 1.27, 34.27], [-7.99, 3.1, 33.91], [-6.36, 3.71, 32.18], [-6.36, 1.28, 31.82], [-7.99, 1.88, 30.07], [-6.36, 3.68, 29.74], [-6.35, 0.03, 28.07], [-7.99, 1.87, 27.56], [-6.28, 2.59, 25.93], [-4.72, 4.32, 25.48], [-9.62, 7.31, 36.4], [-9.62, 4.86, 35.89], [-7.99, 5.51, 34.27], [-9.62, 7.34, 33.91], [-7.99, 7.94, 32.18], [-7.99, 5.51, 31.82], [-9.63, 6.11, 30.09], [-7.99, 7.93, 29.75], [-8.0, 4.31, 28.01], [-9.63, 6.1, 27.66], [-7.95, 6.72, 25.92], [-6.3, 0.02, 25.73], [-1.48, 3.08, 36.4], [-1.48, 0.63, 35.89], [-9.62, 1.27, 34.27], [-1.48, 3.1, 33.91], [-9.62, 3.71, 32.18], [-9.62, 1.28, 31.82], [-1.48, 1.87, 30.08], [-9.63, 3.68, 29.73], [-9.62, 0.04, 28.04], [-1.46, 1.88, 27.56], [-9.62, 2.71, 25.87], [-7.94, 4.41, 25.59], [-3.11, 7.31, 36.4], [-3.1, 4.86, 35.89], [-1.48, 5.51, 34.27], [-3.1, 7.34, 33.91], [-1.48, 7.94, 32.18], [-1.47, 5.51, 31.82], [-3.11, 6.11, 30.09], [-1.49, 7.93, 29.72], [-1.48, 4.32, 28.04], [-3.12, 6.11, 27.65], [-1.52, 6.82, 25.89], [-9.51, 0.03, 25.71]], "relaxed_positions_A": [[-3.9, 0.24, 6.8], [-9.65, 2.09, 7.05], [-0.72, 3.9, 7.25], [-1.53, 0.98, 7.17], [-3.05, 3.01, 6.93], [-3.1, 5.57, 7.25], [-1.0, 6.98, 7.43], [-2.37, 4.22, 8.35], [-0.25, 8.42, 8.36], [-1.68, 8.32, 9.72], [-1.6, 2.74, 9.55], [-4.15, 1.34, 9.66], [-4.05, 4.27, 9.48], [-4.11, 7.12, 9.49], [-1.68, 5.6, 9.63], [-2.46, 1.39, 10.75], [-9.77, 5.65, 10.7], [-3.23, 2.87, 11.88], [-3.31, 0.0, 11.88], [-0.79, 1.37, 11.88], [-0.79, 7.1, 11.88], [-0.87, 4.23, 11.88], [-3.23, 5.6, 11.88], [0.0, 2.82, 13.01], [-2.44, 7.06, 13.01], [-4.1, 7.01, 14.15], [-4.02, 1.41, 14.15], [-1.65, 0.04, 14.15], [-1.65, 2.78, 14.15], [-1.58, 5.64, 14.15], [-4.1, 4.28, 14.15], [0.0, 0.0, 15.28], [-2.44, 4.23, 15.28], [-0.79, 1.45, 16.42], [-0.87, 7.06, 16.42], [-3.23, 8.42, 16.42], [-3.23, 5.69, 16.42], [-3.31, 2.82, 16.42], [-0.79, 4.19, 16.42], [-2.44, 1.41, 17.55], [0.0, 5.64, 17.55], [-1.65, 5.62, 18.71], [-1.64, 8.36, 18.6], [-4.07, 7.09, 18.69], [-4.12, 1.34, 18.65], [-4.05, 4.25, 18.72], [-1.64, 2.87, 18.66], [-2.46, 7.05, 19.89], [-9.76, 2.89, 19.77], [-3.23, 0.08, 21.0], [-3.31, 5.8, 21.23], [-0.87, 6.95, 21.13], [-0.83, 4.32, 20.92], [-0.83, 1.27, 20.6], [-3.21, 2.85, 20.84], [-4.79, 8.47, 22.25], [-2.44, 4.2, 22.11], [-3.87, 7.28, 23.57], [-1.51, 5.12, 23.6], [-1.66, 0.13, 23.13], [-1.55, 2.57, 22.69], [-4.07, 1.23, 23.64], [-1.48, 1.74, 24.52], [-3.99, 4.19, 23.42], [-8.79, 0.24, 6.8], [-4.76, 2.09, 7.05], [-5.61, 3.9, 7.25], [-6.42, 0.98, 7.17], [-7.94, 3.01, 6.93], [-7.98, 5.57, 7.25], [-5.88, 6.98, 7.43], [-7.26, 4.22, 8.35], [-5.13, 8.42, 8.36], [-6.56, 8.32, 9.72], [-6.49, 2.74, 9.55], [-9.04, 1.34, 9.66], [-8.94, 4.27, 9.48], [-9.0, 7.12, 9.49], [-6.57, 5.6, 9.63], [-7.35, 1.39, 10.75], [-4.88, 5.65, 10.7], [-8.12, 2.87, 11.88], [-8.2, 0.0, 11.88], [-5.68, 1.37, 11.88], [-5.68, 7.1, 11.88], [-5.75, 4.23, 11.88], [-8.12, 5.6, 11.88], [-4.89, 2.82, 13.01], [-7.33, 7.06, 13.01], [-8.99, 7.01, 14.15], [-8.91, 1.41, 14.15], [-6.54, 0.04, 14.15], [-6.54, 2.78, 14.15], [-6.47, 5.64, 14.15], [-8.99, 4.28, 14.15], [-4.89, 0.0, 15.28], [-7.33, 4.23, 15.28], [-5.68, 1.45, 16.42], [-5.75, 7.06, 16.42], [-8.12, 8.42, 16.42], [-8.12, 5.69, 16.42], [-8.2, 2.82, 16.42], [-5.68, 4.19, 16.42], [-7.33, 1.41, 17.55], [-4.89, 5.64, 17.55], [-6.51, 5.6, 18.75], [-6.47, 8.41, 18.62], [-8.97, 7.06, 18.75], [-8.99, 1.42, 18.65], [-8.87, 4.35, 18.75], [-6.54, 2.86, 18.66], [-7.29, 7.08, 19.88], [-4.9, 2.78, 19.8], [-8.08, 0.09, 20.96], [-8.07, 5.83, 21.27], [-5.61, 7.09, 21.01], [-5.61, 4.25, 20.97], [-5.66, 1.24, 20.88], [-7.99, 3.11, 20.74], [-0.03, 0.09, 21.99], [-7.19, 4.25, 22.2], [-9.13, 7.57, 23.6], [-6.34, 5.02, 23.92], [-6.39, 8.35, 23.48], [-6.3, 2.63, 22.93], [-8.97, 1.77, 22.66], [-7.69, 1.78, 24.28], [-8.7, 4.48, 23.53], [-4.71, 3.06, 36.37], [-4.71, 0.62, 35.86], [-3.08, 1.26, 34.24], [-4.71, 3.09, 33.87], [-3.08, 3.69, 32.15], [-3.08, 1.27, 31.79], [-4.71, 1.85, 30.03], [-3.08, 3.65, 29.69], [-3.09, -0.02, 27.9], [-4.7, 1.82, 27.56], [-3.06, 2.57, 25.89], [-1.43, 4.3, 25.62], [-6.34, 7.3, 36.37], [-6.34, 4.85, 35.86], [-4.71, 5.49, 34.24], [-6.34, 7.32, 33.87], [-4.71, 7.93, 32.15], [-4.71, 5.5, 31.79], [-6.33, 6.08, 30.07], [-4.69, 7.89, 29.7], [-4.71, 4.22, 27.94], [-6.35, 6.01, 27.65], [-4.8, 6.59, 25.86], [-3.34, -0.0, 25.49], [-7.97, 3.06, 36.37], [-7.97, 0.62, 35.86], [-6.34, 1.26, 34.24], [-7.97, 3.09, 33.87], [-6.34, 3.69, 32.15], [-6.34, 1.27, 31.79], [-7.97, 1.85, 30.05], [-6.34, 3.66, 29.71], [-6.34, -0.01, 28.04], [-7.94, 1.81, 27.65], [-6.31, 2.53, 25.89], [-4.68, 4.25, 25.42], [-9.6, 7.3, 36.37], [-9.6, 4.85, 35.86], [-7.97, 5.49, 34.24], [-9.6, 7.32, 33.87], [-7.97, 7.93, 32.15], [-7.97, 5.5, 31.79], [-9.6, 6.07, 30.04], [-7.97, 7.88, 29.72], [-7.98, 4.22, 27.96], [-9.62, 6.04, 27.6], [-7.93, 6.62, 25.89], [-6.38, -0.02, 25.7], [-1.45, 3.06, 36.37], [-1.45, 0.62, 35.86], [-9.6, 1.26, 34.24], [-1.45, 3.09, 33.87], [-9.6, 3.69, 32.15], [-9.6, 1.27, 31.79], [-1.45, 1.83, 30.03], [-9.6, 3.64, 29.7], [-9.57, -0.03, 27.97], [-1.42, 1.8, 27.52], [-9.48, 2.46, 25.72], [-7.94, 4.24, 25.52], [-3.08, 7.3, 36.37], [-3.08, 4.85, 35.86], [-1.45, 5.49, 34.24], [-3.08, 7.32, 33.87], [-1.45, 7.93, 32.15], [-1.45, 5.5, 31.79], [-3.08, 6.07, 30.03], [-1.46, 7.88, 29.68], [-1.45, 4.22, 27.97], [-3.09, 6.04, 27.59], [-1.49, 6.79, 25.82], [-9.42, 0.03, 25.61]], "largest_force_eV_per_A": 0.225}, "notes_on_the_results": {"warnings": ["Alone, the slab of IrF₃ has states deep in its gap, as a face that isn't fully reconstructed does. Its bare levels, the dipole and the work may therefore be far from a real surface's, and so may the line-up where the crystals hardly bond.", "The joined cell has rearranged, moving an atom of F in IrF₃ by 2.6 Å, and another search could end elsewhere.", "The crystals have begun to react or mix, and the values include that. These atoms have lost at least half of their shortest bonds to their own crystal, and are bonded to the other: 1 F of IrF₃ (from Ir to Mo) and 1 Ir of IrF₃ (from F to P).", "Alone, the slab of IrF₃ has rearranged, moving an atom of F by 2.1 Å. Its bare levels are that slab's, and the work is measured against it."]}, "run_times": ["structure search with the learned potential PET-MAD and D3 (200 atoms): 969 s on 16 vCPUs (AMD EPYC).", "r²SCAN+rVV10 potentials and edges of a bulk crystal in our DFT code (8 atoms): 5 s on 16 vCPUs (AMD EPYC).", "HSE06 band edges of a bulk crystal in our DFT code (8 atoms): 9 s on 16 vCPUs (AMD EPYC).", "r²SCAN+rVV10 relaxation of a slab in our DFT code, 5 runs (72 to 200 atoms): 61 to 1,185 s each on 16 vCPUs (AMD EPYC).", "r²SCAN+rVV10 single point of a slab in our DFT code, 2 runs (200 atoms): 178 to 185 s each on 60 vCPUs (Intel Xeon).", "r²SCAN+rVV10 single point of a slab in our DFT code, 3 runs (72 to 128 atoms): 66 to 207 s each on 16 vCPUs (Intel Xeon)."]}